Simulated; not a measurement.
{"property": "local vibrational modes of a defect", "host": "silicon", "formula": "Si", "defect": "an interstitial N", "symbol": "N_i", "charge": "-1", "space_group_of_the_host": "Fd-3m", "series": ["Local modes of an interstitial atom in silicon", "Local modes of N_i in silicon, by charge", "Local modes of N_i(-1) across hosts"], "method": "Every value is calculated by DFT, and not measured, in the plane-wave PAW program VASP 6.6.1, and is in the meta-GGA r²SCAN unless it's under another method's name. The cell has 216 sites, on the lattice of r²SCAN in our DFT code, with one mean-value k-point, a cutoff of 500 eV and the PAW files N_GW_new and Si. Its charge has a uniform background, and its forces no correction for that. Each run began with a rough one in PBEsol, from neutral atoms, whose mismatch in charge can set off a BRMIX warning there. The form and spin that it starts from were the lowest at this charge in HSE06, in a search of many sites, shapes and spins in our DFT code, on an earlier build, in which this charge is stable for some Fermi levels. That leaves out states whose carrier spreads into the host's bands. Such a search misses a lower form in about 4% of cases. r²SCAN relaxed that start, and moved the light atom (N#1) by ±0.02 Å along three axes. The other force constants began as the perfect supercell's in r²SCAN, with guessed springs for new bonds. Those that a local mode needs were then calculated, by further moves along it, until at least 95% of it lay along calculated moves. That analysis is by our own code. To compare methods, r²SCAN, the screened hybrid HSE06 and the GGAs PBEsol and RPBE were each set to relax the defect in a cell of 64 sites with one k-point, and to move it there along the highest of those modes, up to three (only the highest of a degenerate set), allowing for a small change in their shape. All keep that one lattice. Each method's own would change its values. There is no dispersion term, spin–orbit coupling, temperature or zero-point expansion of the lattice.", "lab_check": "For modes of heavier atoms, r²SCAN passed a check against 45 measured lines in semiconductors, with none in an oxide. It found no mode for one. Its harmonic values of the rest were 2.0% off on average and 9% at worst, and its changes between defects in one host were 8% off, with the right sign in 269 of the 270 that were over 3%. HSE06 was about 2% off, and PBEsol and RPBE 3 to 4% too low. Over both H and heavier atoms, 45 isotope shifts were 4.6% off. Most of the measured lines were read in abstracts, reviews and tables, and no mode in a gap of the host's bands was among them.", "known_error": "In four defects in silicon, a 2×2×2 k-mesh changed the local modes in this cell by at most 1.3%. But it changed the two of H beside Pt by 6% and 25%, and H beside Ag didn't converge on it, so a defect with a deep level and a soft bond can be much further off. Harder PAW files at 950 eV changed 115 defects' modes by 0.5% on average and 7% at most. Moving every atom changed three defects' by at most 0.2%. A mode near a band's edge can count as local in one cell and not in another, and one can be missed if it's weakly localised, above all in a gap, or if it lies mostly on a displaced neighbour. Under 1,000 cm⁻¹ HSE06's values, which come from its forces, are now and then rough. ", "definitions": "A local mode here lies outside the perfect crystal's phonon bands (over 1% above their top, or in a gap and 2.5% clear of them), and has at least 30% of its kinetic energy on the light atoms and their neighbours. The defect's other atoms may have modes of their own, which are given apart, and only where they were calculated and lie over 2% above the bands. The point group is that of the atoms within about 3 Å of the defect, to 0.05 Å. Modes that it makes degenerate are given as one, at their mean, since the cell's shape and its k-points can split them, and can lower the point group too. Wavenumbers are harmonic unless they're called anharmonic, and are for each element's commonest isotope. Whether a mode shows in infrared absorption or Raman scattering isn't calculated. A light atom's force constants and own wavenumbers are with every other atom held, along its three principal axes, and aren't lines of a spectrum. Its quartiles are those of the wavenumbers among which its kinetic energy along that axis is shared once all atoms move. Inside the host's bands these are rough, since they rest mostly on the perfect crystal's force constants, and are no sharp lines. A small v is a vacancy.", "structure_in_r²SCAN": {"shape": "One N lies between the sites, with 2 Si at 1.64 Å. Of the host's other atoms, these have drawn apart: Si–Si from 2.36 to 3.09 Å.", "point_group": "C2", "atoms_Å": {"N#1": "0.000 0.000 0.000", "Si#2": "1.287 -0.887 -0.503", "Si#3": "-0.507 0.881 1.290"}, "largest_force_left_eV/Å": 0.01}, "electrons_in_r²SCAN": {"net_spin_μB": 0, "least_gap_within_one_spin_at_the_k_point_eV": 0.97, "energies_of_other_net_spins_above_it_unrelaxed_with_64_sites_and_one_k_point_eV": {"2 μB": 1.14}}, "top_of_the_host's_phonon_bands_in_r²SCAN": "519 cm⁻¹, from the force constants of a perfect cell of 216 sites.", "local_modes": [{"r²SCAN_wavenumber_cm⁻¹": 1221, "degeneracy": 1, "lies": "135% above the host's phonon bands", "motion": "N#1 moves to and fro between Si#2 and Si#3, lengthening one distance as it shortens the other: an asymmetric stretch.", "shares_of_its_kinetic_energy": {"N#1": 0.8, "Si#2": 0.1, "Si#3": 0.1}, "moves_for_a_longest_of_1": {"N#1": "0.59 -0.56 -0.59", "Si#2": "-0.20 0.13 0.07", "Si#3": "-0.08 0.13 0.20"}, "changes_of_bonds_with_those_moves": {"N#1–Si#2": -1.19, "N#1–Si#3": 1.19}, "direction_of_N#1's_move": "1° from a ⟨111⟩ direction", "isotopes_in_r²SCAN": [{"change": "¹⁵N in place of ¹⁴N at N#1", "wavenumber_cm⁻¹": 1188, "shift_cm⁻¹": -32.9}], "by_method_with_64_sites_and_one_k_point_cm⁻¹": {"r²SCAN": 1197, "HSE06": 1204, "PBEsol": 1115, "RPBE": 1123}, "methods'_range_as_%_of_their_mean": 7.7}, {"r²SCAN_wavenumber_cm⁻¹": 666, "degeneracy": 1, "lies": "28% above the host's phonon bands", "shares_of_its_kinetic_energy": {"Si#3": 0.4, "Si#2": 0.4, "N#1": 0.18}, "moves_for_a_longest_of_1": {"N#1": "-0.68 0.01 -0.68", "Si#2": "0.80 -0.52 -0.28", "Si#3": "-0.28 0.52 0.81"}, "changes_of_bonds_with_those_moves": {"N#1–Si#2": 1.32, "N#1–Si#3": 1.32}, "isotopes_in_r²SCAN": [{"change": "¹⁵N in place of ¹⁴N at N#1", "wavenumber_cm⁻¹": 662, "shift_cm⁻¹": -4.0}], "by_method_with_64_sites_and_one_k_point_cm⁻¹": {"r²SCAN": 679, "HSE06": 689, "PBEsol": 663, "RPBE": 660}, "methods'_range_as_%_of_their_mean": 4.3}], "light_atoms_in_r²SCAN": [{"atom": "N#1", "neighbours_Å": {"Si#2": 1.642, "Si#3": 1.642}, "angle_between_them_°": 141, "principal_axes": [{"axis": "-0.59 0.56 0.59", "force_constant_eV/Å²": 61.9, "own_wavenumber_cm⁻¹": 1096, "quartiles_cm⁻¹": [1220, 1220, 1220]}, {"axis": "0.70 -0.01 0.71", "force_constant_eV/Å²": 6.31, "own_wavenumber_cm⁻¹": 350, "quartiles_cm⁻¹": [170, 240, 320]}, {"axis": "-0.40 -0.83 0.39", "force_constant_eV/Å²": 0.73, "own_wavenumber_cm⁻¹": 119, "quartiles_cm⁻¹": [30, 30, 150]}]}], "bonds_by_method_with_64_sites_and_one_k_point_Å": {"mean from N#1 to Si#2 and Si#3": {"r²SCAN": 1.645, "HSE06": 1.644, "PBEsol": 1.668, "RPBE": 1.669}}, "host_crystal": {"primitive_cell_Å": ["0.0000 2.7221 -2.7221", "-2.7221 -2.7221 0.0000", "0.0000 2.7221 2.7221"], "supercell_matrices": {"216 sites": [[-3, -6, -3], [-3, 0, 3], [-3, 0, -3]], "64 sites": [[-2, -4, -2], [-2, 0, 2], [-2, 0, -2]]}}, "run_times": ["r²SCAN relaxation, force constants and local modes, in VASP, in the main cell (217 atoms): 3,354 s on 32 vCPUs (AMD EPYC).", "r²SCAN relaxation and displacements, in VASP, in the small cell (65 atoms): 251 s on 16 vCPUs (AMD EPYC).", "HSE06 relaxation and displacements, in VASP, in the small cell (65 atoms): 624 s on 16 vCPUs (AMD EPYC).", "PBEsol relaxation and displacements, in VASP, in the small cell (65 atoms): 116 s on 16 vCPUs (AMD EPYC).", "RPBE relaxation and displacements, in VASP, in the small cell (65 atoms): 206 s on 16 vCPUs (AMD EPYC).", "r²SCAN single point at another spin, in VASP, in the small cell (65 atoms): 55 s on 16 vCPUs (Intel Xeon)."]}